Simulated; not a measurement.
{"series": "Selective deposition: RuCp₂ [bis(cyclopentadienyl)ruthenium] on a layer of SiMe₂(NMe₂)₂ [bis(dimethylamino)dimethylsilane] on each surface", "what_changes": "the surface", "about": "These values are gathered from the members' own records, and the series may have further members that aren't given here. A pair of members is compared in the methods that have both. The methods disagree on it if two put it in opposite orders, each by more than any stated margin, and it's otherwise too close to tell if one is within that margin. Signs are counted likewise. A percentage is null where the mean size is within the margin. Agreement between methods doesn't show that they're right.", "quantities": [{"quantity": "the whole precursor's adsorption energy on the full layer, in eV", "methods_and_checks": ["Plane-wave PAW DFT on slabs in the DFT code. Learned potentials proposed the structures, r²SCAN+rVV10 converged them, and any other method is a single point on those. Energies have no zero-point terms. Each member has the fastest of its searched reactions, by transition-state theory at 250 °C and 10 Pa, so the sort can change along the series. A product can fall back until its by-product leaves, or until a further step uses it up, which is assumed to take a second. An H atom that splits off an arriving molecule on a metal is assumed not to return. The layer is one packing in a small periodic cell, on an ideal slab, and a missing molecule repeats in every cell. A real layer has a range of gaps, and boundaries and dirt, and can spread aside to make room. A co-reactant can also change it, as by hydrolysing a silane's remaining ligands. So these numbers don't say whether a real film grows. No barrier in a layer has been checked against a measurement. Forty cases on layers were searched again, from another seed and with twice the effort. In r²SCAN+rVV10, 76 bound states moved by 0.06 eV on average (5% of the binding), and three were lower by 0.2 to 0.9 eV. 126 reactions' tops moved by 0.15 eV (13% of their mean distance from the gas's level): 12 were lower by 0.2 to 1.3 eV, and 14 higher by 0.2 to 1.0. So the fastest rate at 250 °C moved over a hundredfold on 17 of 75 faces. Both searches share their potentials and their rules for sites, and can miss the same path. These are calculated steps on ideal slabs, and no forecast of whether or where a film grows, even where the methods agree. A rule that we built on such steps called 22 of 50 published cases of selective deposition rightly (44%), where always saying “no selectivity” gets 25."], "members": [{"member": "amorphous SiO₂ with 4.1 OH per nm²", "r²SCAN+rVV10": -0.72, "rev-vdW-DF2": -0.69, "optB88-vdW": -0.98, "HSE06-D3(BJ)": -0.77, "ωB97M-V": -0.82}, {"member": "bare Ru(0001)", "r²SCAN+rVV10": -0.78, "rev-vdW-DF2": -0.66, "optB88-vdW": -0.88}, {"member": "bare TiN(100)", "r²SCAN+rVV10": -0.64, "rev-vdW-DF2": -0.53, "optB88-vdW": -0.73}, {"member": "methylated amorphous SiO₂ (a model of SiOCH), with 2.8 Si–CH₃ and 1.4 OH per nm²", "r²SCAN+rVV10": -0.62, "rev-vdW-DF2": -0.57, "optB88-vdW": -0.81, "HSE06-D3(BJ)": -0.71, "ωB97M-V": -0.7}], "agreement": {"margin": 0.1, "all methods": {"on_each_member's_sign": {"agree": 4, "disagree": 0}, "on_each_pair's_order": {"agree": 1, "disagree": 0, "too_close_to_tell": 5}}, "rev-vdW-DF2 against r²SCAN+rVV10": {"on_each_member's_sign": {"agree": 4, "disagree": 0}, "on_each_pair's_order": {"agree": 1, "disagree": 0, "too_close_to_tell": 5}, "mean_difference": 0.0775, "mean_absolute_difference_as_percent_of_the_mean_size": 11.2, "mean_absolute_difference_in_changes_between_members_as_percent_of_their_mean_size": null}, "optB88-vdW against r²SCAN+rVV10": {"on_each_member's_sign": {"agree": 4, "disagree": 0}, "on_each_pair's_order": {"agree": 1, "disagree": 0, "too_close_to_tell": 5}, "mean_difference": -0.16, "mean_absolute_difference_as_percent_of_the_mean_size": 23.2, "mean_absolute_difference_in_changes_between_members_as_percent_of_their_mean_size": null}, "HSE06-D3(BJ) against r²SCAN+rVV10": {"on_each_member's_sign": {"agree": 2, "disagree": 0}, "on_each_pair's_order": {"agree": 0, "disagree": 0, "too_close_to_tell": 1}, "mean_difference": -0.07, "mean_absolute_difference_as_percent_of_the_mean_size": 10.4, "mean_absolute_difference_in_changes_between_members_as_percent_of_their_mean_size": null}, "ωB97M-V against r²SCAN+rVV10": {"on_each_member's_sign": {"agree": 2, "disagree": 0}, "on_each_pair's_order": {"agree": 0, "disagree": 0, "too_close_to_tell": 1}, "mean_difference": -0.09, "mean_absolute_difference_as_percent_of_the_mean_size": 13.4, "mean_absolute_difference_in_changes_between_members_as_percent_of_their_mean_size": null}}}, {"quantity": "the energy of the fastest reaction's top on the full layer, from the reactants, in eV", "methods_and_checks": ["Plane-wave PAW DFT on slabs in the DFT code. Learned potentials proposed the structures, r²SCAN+rVV10 converged them, and any other method is a single point on those. Energies have no zero-point terms. Each member has the fastest of its searched reactions, by transition-state theory at 250 °C and 10 Pa, so the sort can change along the series. A product can fall back until its by-product leaves, or until a further step uses it up, which is assumed to take a second. An H atom that splits off an arriving molecule on a metal is assumed not to return. The layer is one packing in a small periodic cell, on an ideal slab, and a missing molecule repeats in every cell. A real layer has a range of gaps, and boundaries and dirt, and can spread aside to make room. A co-reactant can also change it, as by hydrolysing a silane's remaining ligands. So these numbers don't say whether a real film grows. No barrier in a layer has been checked against a measurement. Forty cases on layers were searched again, from another seed and with twice the effort. In r²SCAN+rVV10, 76 bound states moved by 0.06 eV on average (5% of the binding), and three were lower by 0.2 to 0.9 eV. 126 reactions' tops moved by 0.15 eV (13% of their mean distance from the gas's level): 12 were lower by 0.2 to 1.3 eV, and 14 higher by 0.2 to 1.0. So the fastest rate at 250 °C moved over a hundredfold on 17 of 75 faces. Both searches share their potentials and their rules for sites, and can miss the same path. These are calculated steps on ideal slabs, and no forecast of whether or where a film grows, even where the methods agree. A rule that we built on such steps called 22 of 50 published cases of selective deposition rightly (44%), where always saying “no selectivity” gets 25."], "members": [{"member": "amorphous SiO₂ with 4.1 OH per nm²", "note": "O–H* + RuCp₂ → O–Ru(C₅H₅)* + CpH.", "r²SCAN+rVV10": 1.72, "rev-vdW-DF2": 1.75, "optB88-vdW": 1.33, "HSE06-D3(BJ)": 1.9, "ωB97M-V": 1.78}, {"member": "bare Ru(0001)", "note": "RuCp₂ → C₁₀H₉Ru* + H*, by C–H scission. Somewhere on its path inhibitors have moved across the face, with no barrier calculated for that.", "r²SCAN+rVV10": 0.59, "rev-vdW-DF2": 0.84, "optB88-vdW": 0.74}, {"member": "bare TiN(100)", "note": "RuCp₂ → C₁₀H₉Ru* + H*, by C–H scission, on the face's metal atoms.", "r²SCAN+rVV10": 1.18, "rev-vdW-DF2": 1.42, "optB88-vdW": 1.16}, {"member": "methylated amorphous SiO₂ (a model of SiOCH), with 2.8 Si–CH₃ and 1.4 OH per nm²", "note": "O–H* + RuCp₂ → O–Ru(C₅H₅)* + CpH.", "r²SCAN+rVV10": 1.9, "rev-vdW-DF2": 1.9, "optB88-vdW": 1.53, "HSE06-D3(BJ)": 2.03, "ωB97M-V": 2.18}], "agreement": {"margin": 0.1, "all methods": {"on_each_member's_sign": {"agree": 4, "disagree": 0}, "on_each_pair's_order": {"agree": 6, "disagree": 0}}, "rev-vdW-DF2 against r²SCAN+rVV10": {"on_each_member's_sign": {"agree": 4, "disagree": 0}, "on_each_pair's_order": {"agree": 6, "disagree": 0}, "mean_difference": 0.13, "mean_absolute_difference_as_percent_of_the_mean_size": 9.6, "mean_absolute_difference_in_changes_between_members_as_percent_of_their_mean_size": 21.5}, "optB88-vdW against r²SCAN+rVV10": {"on_each_member's_sign": {"agree": 4, "disagree": 0}, "on_each_pair's_order": {"agree": 6, "disagree": 0}, "mean_difference": -0.157, "mean_absolute_difference_as_percent_of_the_mean_size": 17.3, "mean_absolute_difference_in_changes_between_members_as_percent_of_their_mean_size": 44.1}, "HSE06-D3(BJ) against r²SCAN+rVV10": {"on_each_member's_sign": {"agree": 2, "disagree": 0}, "on_each_pair's_order": {"agree": 1, "disagree": 0}, "mean_difference": 0.155, "mean_absolute_difference_as_percent_of_the_mean_size": 8.6, "mean_absolute_difference_in_changes_between_members_as_percent_of_their_mean_size": 27.8}, "ωB97M-V against r²SCAN+rVV10": {"on_each_member's_sign": {"agree": 2, "disagree": 0}, "on_each_pair's_order": {"agree": 1, "disagree": 0}, "mean_difference": 0.17, "mean_absolute_difference_as_percent_of_the_mean_size": 9.4, "mean_absolute_difference_in_changes_between_members_as_percent_of_their_mean_size": 122.2}}}, {"quantity": "the whole precursor's adsorption energy on the layer with one molecule missing, in eV", "methods_and_checks": ["Plane-wave PAW DFT on slabs in the DFT code. Learned potentials proposed the structures, r²SCAN+rVV10 converged them, and any other method is a single point on those. Energies have no zero-point terms. Each member has the fastest of its searched reactions, by transition-state theory at 250 °C and 10 Pa, so the sort can change along the series. A product can fall back until its by-product leaves, or until a further step uses it up, which is assumed to take a second. An H atom that splits off an arriving molecule on a metal is assumed not to return. The layer is one packing in a small periodic cell, on an ideal slab, and a missing molecule repeats in every cell. A real layer has a range of gaps, and boundaries and dirt, and can spread aside to make room. A co-reactant can also change it, as by hydrolysing a silane's remaining ligands. So these numbers don't say whether a real film grows. No barrier in a layer has been checked against a measurement. Forty cases on layers were searched again, from another seed and with twice the effort. In r²SCAN+rVV10, 76 bound states moved by 0.06 eV on average (5% of the binding), and three were lower by 0.2 to 0.9 eV. 126 reactions' tops moved by 0.15 eV (13% of their mean distance from the gas's level): 12 were lower by 0.2 to 1.3 eV, and 14 higher by 0.2 to 1.0. So the fastest rate at 250 °C moved over a hundredfold on 17 of 75 faces. Both searches share their potentials and their rules for sites, and can miss the same path. These are calculated steps on ideal slabs, and no forecast of whether or where a film grows, even where the methods agree. A rule that we built on such steps called 22 of 50 published cases of selective deposition rightly (44%), where always saying “no selectivity” gets 25."], "members": [{"member": "amorphous SiO₂ with 4.1 OH per nm²", "r²SCAN+rVV10": -0.69, "rev-vdW-DF2": -0.63, "optB88-vdW": -0.96, "HSE06-D3(BJ)": -0.8, "ωB97M-V": -0.81}, {"member": "bare Ru(0001)", "note": "It binds more strongly beyond a barrier to its entry.", "r²SCAN+rVV10": -1.05, "rev-vdW-DF2": -0.91, "optB88-vdW": -1.16}, {"member": "bare TiN(100)", "r²SCAN+rVV10": -0.84, "rev-vdW-DF2": -0.69, "optB88-vdW": -0.88}], "agreement": {"margin": 0.1, "all methods": {"on_each_member's_sign": {"agree": 3, "disagree": 0}, "on_each_pair's_order": {"agree": 2, "disagree": 0, "too_close_to_tell": 1}}, "rev-vdW-DF2 against r²SCAN+rVV10": {"on_each_member's_sign": {"agree": 3, "disagree": 0}, "on_each_pair's_order": {"agree": 2, "disagree": 0, "too_close_to_tell": 1}, "mean_difference": 0.117, "mean_absolute_difference_as_percent_of_the_mean_size": 13.6, "mean_absolute_difference_in_changes_between_members_as_percent_of_their_mean_size": 25.0}, "optB88-vdW against r²SCAN+rVV10": {"on_each_member's_sign": {"agree": 3, "disagree": 0}, "on_each_pair's_order": {"agree": 2, "disagree": 0, "too_close_to_tell": 1}, "mean_difference": -0.14, "mean_absolute_difference_as_percent_of_the_mean_size": 16.3, "mean_absolute_difference_in_changes_between_members_as_percent_of_their_mean_size": 63.9}}}, {"quantity": "the energy of the fastest reaction's top on the layer with one molecule missing, from the reactants, in eV", "methods_and_checks": ["Plane-wave PAW DFT on slabs in the DFT code. Learned potentials proposed the structures, r²SCAN+rVV10 converged them, and any other method is a single point on those. Energies have no zero-point terms. Each member has the fastest of its searched reactions, by transition-state theory at 250 °C and 10 Pa, so the sort can change along the series. A product can fall back until its by-product leaves, or until a further step uses it up, which is assumed to take a second. An H atom that splits off an arriving molecule on a metal is assumed not to return. The layer is one packing in a small periodic cell, on an ideal slab, and a missing molecule repeats in every cell. A real layer has a range of gaps, and boundaries and dirt, and can spread aside to make room. A co-reactant can also change it, as by hydrolysing a silane's remaining ligands. So these numbers don't say whether a real film grows. No barrier in a layer has been checked against a measurement. Forty cases on layers were searched again, from another seed and with twice the effort. In r²SCAN+rVV10, 76 bound states moved by 0.06 eV on average (5% of the binding), and three were lower by 0.2 to 0.9 eV. 126 reactions' tops moved by 0.15 eV (13% of their mean distance from the gas's level): 12 were lower by 0.2 to 1.3 eV, and 14 higher by 0.2 to 1.0. So the fastest rate at 250 °C moved over a hundredfold on 17 of 75 faces. Both searches share their potentials and their rules for sites, and can miss the same path. These are calculated steps on ideal slabs, and no forecast of whether or where a film grows, even where the methods agree. A rule that we built on such steps called 22 of 50 published cases of selective deposition rightly (44%), where always saying “no selectivity” gets 25."], "members": [{"member": "amorphous SiO₂ with 4.1 OH per nm²", "note": "O–H* + RuCp₂ → O–Ru(C₅H₅)* + CpH.", "r²SCAN+rVV10": 1.63, "rev-vdW-DF2": 1.71, "optB88-vdW": 1.28, "HSE06-D3(BJ)": 1.76, "ωB97M-V": 1.76}, {"member": "bare Ru(0001)", "note": "RuCp₂ → C₁₀H₉Ru* + H*, by C–H scission. Its top is a constrained structure, and no saddle.", "r²SCAN+rVV10": -0.65, "rev-vdW-DF2": -0.37, "optB88-vdW": -0.46}, {"member": "bare TiN(100)", "note": "RuCp₂ → C₁₀H₉Ru* + H*, by C–H scission, with the H going to the face's N.", "r²SCAN+rVV10": 0.12, "rev-vdW-DF2": 0.29, "optB88-vdW": 0.14}], "agreement": {"margin": 0.1, "all methods": {"on_each_member's_sign": {"agree": 3, "disagree": 0}, "on_each_pair's_order": {"agree": 3, "disagree": 0}}, "rev-vdW-DF2 against r²SCAN+rVV10": {"on_each_member's_sign": {"agree": 3, "disagree": 0}, "on_each_pair's_order": {"agree": 3, "disagree": 0}, "mean_difference": 0.177, "mean_absolute_difference_as_percent_of_the_mean_size": 22.1, "mean_absolute_difference_in_changes_between_members_as_percent_of_their_mean_size": 8.8}, "optB88-vdW against r²SCAN+rVV10": {"on_each_member's_sign": {"agree": 3, "disagree": 0}, "on_each_pair's_order": {"agree": 3, "disagree": 0}, "mean_difference": -0.0467, "mean_absolute_difference_as_percent_of_the_mean_size": 23.3, "mean_absolute_difference_in_changes_between_members_as_percent_of_their_mean_size": 23.7}}}]}